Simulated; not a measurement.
{"property": "how strain changes a point defect's energies", "host": "zinc-blende InP", "formula": "InP", "defect": "Sn on a site of In paired with an interstitial H", "symbol": "Sn_In–H_i", "method": "Plane-wave PAW DFT, in a supercell of 256 sites with one k-point away from Γ, Gaussian smearing of 0.01 eV and no symmetry, at 0 K and without vibrations, dispersion or spin–orbit coupling. Each charge starts from its own lowest site, structure and spin, which a search of many sites, rebonded shapes and random moves had found in r²SCAN and HSE06, without strain and with an older build. HSE06 relaxed the atoms to 0.005 eV/Å without strain, and to 0.01 at each strain of the series. DD-r²SCAN and r²SCAN each moved the atoms again, without strain. Each method has its own lattice and elastic constants, and its cutoff's middle is 510 eV in HSE06, 570 eV in DD-r²SCAN and 570 eV in r²SCAN. DD-r²SCAN is a dielectric-dependent global hybrid on r²SCAN, whose 10.3% of exact exchange is the inverse of r²SCAN's optical permittivity. Each relaxed cell was searched for lower electronic states. A strained one starts from the unstrained structure and magnetic order, so another form may come lower under strain. Dipoles come from the stress less the perfect supercell's, averaged over the defect's own symmetry. Charged formation energies have Kumagai and Oba's correction, with r²SCAN's static permittivity and its slope in the strain. Their dipoles take the band edge's own slope, in place of the program's estimated offset.", "known_error": "Against measurements, and as a share of their mean size, HSE06 missed the volumes of 12 dopants in Si, Ge, GaAs and diamond by 20% on average, the pressure shifts of 16 levels in Si, Ge, GaAs and InP by 19%, and the traceless dipoles of 6 defects in Si and diamond by 26%, with every clear sign right. Most of those levels' shifts are largely the band's own. No other host was checked, and so no oxide or nitride.", "definitions": "Strain and stress are positive in tension. The conventional cell's a lies along x and its b in the plane of x and y, and tensors are listed as xx, yy, zz, yz, xz and xy. The elastic dipole is minus the formation energy's slope in the strain, with the atoms' chemical potentials fixed. The relaxation volume is that energy's slope in the pressure, where 1 Å³ is 6.24 meV/GPa. It's the crystal's change of volume at a fixed number of sites. An atom's listed neighbours are only its nearest, and may leave out bonds that are over about a tenth longer. A charged defect's values depend on where its electrons go, and have the Fermi level tied to the valence band's top unless they name the conduction band. Where a strain splits either edge, dipoles and slopes take its mean, while the series takes the highest valence state and the lowest conduction one. Under biaxial strain the crystal is a film on the named plane with a free face, and under uniaxial stress a bar along the named direction with free sides, both by linear elasticity. Slopes are for the printed orientation under each equivalent plane or direction. The series takes at each sign the one that lowers the energy most, as if the defect could turn. Each charge is oriented and turned by itself, so the difference of two charges' printed slopes needn't be a level's.", "notes": ["At the charge +2: In the search this pair lay above its separated parts at every Fermi level, so it isn't bound, and would last only while they can't move."], "host_crystal": {"space_group": "F-43m", "a_b_c_Å": {"HSE06": [5.902, 5.902, 5.902], "DD-r²SCAN": [5.892, 5.892, 5.892], "r²SCAN": [5.907, 5.907, 5.907]}, "volume_per_atom_Å3": {"HSE06": 25.7, "DD-r²SCAN": 25.57, "r²SCAN": 25.76}, "bulk_modulus_GPa": {"HSE06": 69, "DD-r²SCAN": 71, "r²SCAN": 68}, "elastic_constants_in_HSE06_GPa": {"C11": 100, "C12": 54, "C44": 47}, "band_gap_eV": {"HSE06": 1.36, "DD-r²SCAN": 1.53, "r²SCAN": 1.03}, "gap_under_pressure_meV_per_GPa": {"HSE06": 88.6, "DD-r²SCAN": 87.6, "r²SCAN": 85.4}, "dipole_to_add_per_unit_charge_for_the_conduction_band_in_HSE06_eV": [6.1, 6.1, 6.1, 0.0, 0.0, 0.0]}, "states": [{"charge": 2, "net_spin_μB": 0, "structure_in_HSE06": {"point_group_within_0.04_Å": "m", "in_words": "One H lies between the sites, with 1 P at 1.42 Å. One Sn has 4 P at 2.51 to 2.55 Å, and lies 0.16 Å from a site of In, which in the perfect crystal has 4 neighbours at a mean 2.56 Å. The host's other largest moves are In by 0.67 Å and P by 0.40 Å.", "nearest_atoms_Å": ["Sn 0.37 1.04 1.04", "H -0.37 -1.04 -1.04", "P -1.33 -0.30 -0.30", "In 0.70 -2.42 -2.42", "P -1.15 2.45 2.45", "P 1.80 2.40 -0.53", "P 1.80 -0.53 2.40"]}, "Bader_charges_and_volumes_in_HSE06": "H -0.54 e and 9.2 Å³; Sn +1.08 e and 22.6 Å³; the perfect host's In +0.99 e and 21.4 Å³; the perfect host's P -0.99 e and 30.0 Å³", "elastic_dipole_eV": {"HSE06": [6.7, 7.7, 7.7, 1.6, -0.8, -0.8], "DD-r²SCAN": [6.8, 7.7, 7.7, 1.5, -0.7, -0.7], "r²SCAN": [6.8, 7.7, 7.7, 1.5, -0.7, -0.7]}, "relaxation_volume_Å3": {"HSE06": 17.0, "DD-r²SCAN": 16.7, "r²SCAN": 17.3}, "relaxation_volume_with_the_Fermi_level_at_the_conduction_band_Å3": {"HSE06": 45.4, "DD-r²SCAN": 44.8, "r²SCAN": 44.7}, "slopes_of_the_formation_energy": {"meV_per_%_of_biaxial_strain": {"(0 0 1), (0 1 0)": {"HSE06": -62, "DD-r²SCAN": -61, "r²SCAN": -61}, "(1 0 0)": {"HSE06": -82, "DD-r²SCAN": -81, "r²SCAN": -80}}, "meV_per_%_of_strain_under_uniaxial_stress": {"[1 1 0], [1 0 1]": {"HSE06": -22, "DD-r²SCAN": -23, "r²SCAN": -23}, "[1 -1 0], [1 0 -1]": {"HSE06": -39, "DD-r²SCAN": -37, "r²SCAN": -37}, "[0 1 1]": {"HSE06": -57, "DD-r²SCAN": -56, "r²SCAN": -54}, "[0 1 -1]": {"HSE06": -24, "DD-r²SCAN": -25, "r²SCAN": -25}}}}, {"charge": 0, "net_spin_μB": 0, "structure_in_HSE06": {"point_group_within_0.04_Å": "3m", "in_words": "One Sn has 3 P at 2.62 Å and 1 P at 3.14 Å, and lies 0.26 Å from a site of In, which in the perfect crystal has 4 neighbours at a mean 2.56 Å. One H lies between the sites, with 1 P at 1.43 Å. One P has 1 H at 1.43 Å and 3 In at 2.54 Å, and lies 0.85 Å from a site of P, which in the perfect crystal has 4 neighbours at a mean 2.56 Å.", "nearest_atoms_Å": ["Sn 1.49 -1.49 -1.49", "P -0.33 0.33 0.33", "H -1.16 1.16 1.16", "In -1.41 1.41 -1.70", "In 1.70 1.41 1.41", "In -1.41 -1.70 1.41", "P 0.23 -3.12 -3.12", "P 3.12 -0.23 -3.12", "P 3.12 -3.12 -0.24"]}, "Bader_charges_and_volumes_in_HSE06": "Sn +0.73 e and 28.6 Å³; H -0.52 e and 6.7 Å³; P -0.23 e and 24.0 Å³", "elastic_dipole_eV": {"HSE06": [3.9, 3.9, 3.9, 2.0, -2.0, -2.0], "DD-r²SCAN": [4.1, 4.1, 4.1, 2.1, -2.1, -2.1], "r²SCAN": [4.0, 4.0, 4.0, 2.0, -2.0, -2.0]}, "relaxation_volume_Å3": {"HSE06": 9.0, "DD-r²SCAN": 9.1, "r²SCAN": 9.3}, "slopes_of_the_formation_energy": {"meV_per_%_of_biaxial_strain": {"(0 0 1), (0 1 0), (1 0 0)": {"HSE06": -36, "DD-r²SCAN": -37, "r²SCAN": -36}}, "meV_per_%_of_strain_under_uniaxial_stress": {"[1 1 0], [0 1 -1], [1 0 1]": {"HSE06": 2, "DD-r²SCAN": 3, "r²SCAN": 2}, "[1 -1 0], [1 0 -1], [0 1 1]": {"HSE06": -38, "DD-r²SCAN": -39, "r²SCAN": -38}}}}], "levels": [{"transition": "(+2/0)", "above_the_valence_band_eV": {"HSE06": 0.74, "DD-r²SCAN": 0.74, "r²SCAN": 0.49}, "growth_of_its_distance_from_the_valence_band_meV_per_GPa": {"HSE06": -25, "DD-r²SCAN": -24, "r²SCAN": -25}, "growth_of_its_distance_from_the_conduction_band_meV_per_GPa": {"HSE06": 114, "DD-r²SCAN": 111, "r²SCAN": 111}}], "agreement_of_the_methods": "Each of the defect's volumes and slopes has 3 methods. Of the 13 that aren't close to zero, they agree on every sign, and their range is a median 3% of the largest size. They agree on the order of the charges' volumes.", "series_in_HSE06": {"hydrostatic_pressure": {"volume_change_%": [-1.5, 0.0, 1.5], "pressure_GPa": [1.08, 0.0, -1.0], "band_gap_eV": [1.456, 1.364, 1.272], "charge_+2": {"change_in_formation_energy_meV": [112, 0, -109], "the_same_at_the_conduction_band_meV": [295, 0, -293], "mean_distance_from_H_to_its_1_nearest_P_Å": [1.417, 1.418, 1.42], "mean_distance_from_Sn_to_its_4_nearest_P_Å": [2.516, 2.527, 2.537]}, "charge_0": {"change_in_formation_energy_meV": [57, 0, -60], "mean_distance_from_Sn_to_its_3_nearest_P_Å": [2.609, 2.623, 2.637], "mean_distance_from_H_to_its_1_nearest_P_Å": [1.435, 1.434, 1.433]}, "(+2/0)_above_the_valence_band_eV": [0.717, 0.744, 0.769]}, "biaxial_strain_on_(0 0 1)_unless_another_is_named": {"strain_%": [-2.0, -1.0, 0.0, 1.0, 2.0], "stress_GPa": [-2.05, -0.99, 0.0, 0.94, 1.82], "volume_change_per_unit_strain": 0.93, "band_gap_eV": [1.398, 1.384, 1.364, 1.24, 1.119], "rise_of_the_valence_top_beyond_its_mean_slope_meV": [75, 36, 0, 66, 127], "what_spin–orbit_coupling_would_add_to_that_rise_meV": [-3, -2, 0, -21, -28], "charge_+2": {"plane": ["(0 0 1)", "(0 0 1)", null, "(1 0 0)", "(1 0 0)"], "change_in_formation_energy_meV": [255, 129, 0, 48, 83], "the_same_at_the_conduction_band_meV": [323, 168, 0, -200, -407], "mean_distance_from_H_to_its_1_nearest_P_Å": [1.419, 1.418, 1.418, 1.42, 1.422], "mean_distance_from_Sn_to_its_4_nearest_P_Å": [2.512, 2.519, 2.527, 2.532, 2.538]}, "charge_0": {"change_in_formation_energy_meV": [63, 34, 0, -38, -82], "mean_distance_from_Sn_to_its_3_nearest_P_Å": [2.607, 2.615, 2.623, 2.631, 2.64], "mean_distance_from_H_to_its_1_nearest_P_Å": [1.435, 1.435, 1.434, 1.434, 1.433]}, "(+2/0)_above_the_valence_band_eV": [0.648, 0.697, 0.744, 0.701, 0.662]}, "uniaxial_stress_along_[1 1 0]_unless_another_is_named": {"strain_%": [-1.0, 0.0, 1.0], "stress_GPa": [-0.97, 0.0, 0.94], "volume_change_per_unit_strain": 0.46, "band_gap_eV": [1.339, 1.364, 1.302], "rise_of_the_valence_top_beyond_its_mean_slope_meV": [51, 0, 32], "what_spin–orbit_coupling_would_add_to_that_rise_meV": [-18, 0, -8], "charge_+2": {"direction": ["[1 1 0]", null, "[0 1 1]"], "change_in_formation_energy_meV": [125, 0, 6], "the_same_at_the_conduction_band_meV": [75, 0, -119], "mean_distance_from_H_to_its_1_nearest_P_Å": [1.419, 1.418, 1.42], "mean_distance_from_Sn_to_its_4_nearest_P_Å": [2.523, 2.527, 2.528]}, "charge_0": {"direction": ["[1 1 0]", null, "[1 -1 0]"], "change_in_formation_energy_meV": [-4, 0, -40], "mean_distance_from_Sn_to_its_3_nearest_P_Å": [2.617, 2.623, 2.625], "mean_distance_from_H_to_its_1_nearest_P_Å": [1.433, 1.434, 1.433]}, "(+2/0)_above_the_valence_band_eV": [0.68, 0.744, 0.721]}}, "run_times": ["HSE06 relaxation and search for lower states of the perfect supercell, in the DFT code (256 atoms): 87 s on one H200.", "HSE06 relaxation and search for lower states, in the DFT code, 2 runs (257 atoms): 112 to 113 s each on one H100.", "HSE06 relaxations and searches for lower states under strain of the perfect supercell, in the DFT code, 5 runs (256 atoms): 165 to 323 s each on one H200.", "HSE06 relaxations and searches for lower states under strain of the perfect supercell, in the DFT code (256 atoms): 186 s on one H100.", "HSE06 relaxations and searches for lower states under strain, in the DFT code, 2 runs (257 atoms): 804 to 845 s each on one H100.", "DD-r²SCAN relaxation and search for lower states of the perfect supercell, in the DFT code (256 atoms): 119 s on one H200.", "DD-r²SCAN relaxation and search for lower states, in the DFT code, 2 runs (257 atoms): 144 to 150 s each on one H100.", "r²SCAN relaxation and search for lower states of the perfect supercell, in the DFT code (256 atoms): 238 s on 32 vCPUs (AMD EPYC).", "r²SCAN relaxation and search for lower states, in the DFT code, 2 runs (257 atoms): 537 to 565 s each on 32 vCPUs (AMD EPYC 9755)."]}